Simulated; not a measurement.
{"formula": "Ra2PaTiO6", "space_group": "Fm-3m", "property": "magnetic ordering temperature, exchange couplings and magnons", "method": {"name": "r²SCAN fit to collinear orders' energies, with a classical Monte Carlo", "program": "The DFT code and UppASD 6.0.2", "known_error": "On insulators in our tests, it came within a quarter of the measured ordering temperature for 8 of 17, and was mostly too high."}, "notes": ["These values belong to the calculated collinear order, which may well not be the real one, and another order would have others.", "The couplings are from the energies of collinear orders, with the relaxed crystal held. 10 runs were made, in cells of up to 40 atoms. The k-meshes have 32 to 64 points. The order's distortion, which is averaged out of the structure, is left out of these runs too. It lowers the calculated order, so the model can understate that order's stability and its ordering temperature.", "The Curie–Weiss temperature is much rougher than an ordering temperature, and can have the wrong sign where couplings compete.", "With the same couplings, quantum spins S would have mean-field and Curie–Weiss temperatures (S + 1)/S times as large as these classical ones.", "The values leave out spin–orbit coupling.", "The remaining notes are on the crystal's structure and ground state.", "Nearly all the compounds of Ra from which the hull is built are copies of like elements' compounds, so a missing competing phase is likelier than usual.", "Few compounds of Pa have been made, so a missing competing phase is likelier than usual.", "r²SCAN can choose the wrong magnetic order, or give one to a crystal that really has none."], "caution": "Some of these results are doubtful; see the notes after them.", "structure": {"cell": {"a": 8.554}, "sites": [["Ra", "8c", 0.25, 0.25, 0.25], ["Pa", "4a", 0, 0, 0], ["Ti", "4b", 0.5, 0.5, 0.5], ["O", "24e", 0.2562, 0, 0]], "relaxed_in": "r²SCAN", "starting_structure": "a guess, made by putting other elements into another crystal's structure, with its cell estimated from like compounds, by learned potentials and a fit to DFT's volumes"}, "values": {"curie_temperature_K": null}, "ground_state": {"method": "r²SCAN", "program": "dft", "energy_above_hull_meV_per_atom": 0, "magnetic_order": "ferromagnetic", "kind_of_order_is_decided_in_this_method": false}, "notes_on_the_results": {"notes": ["The fit is too poor for any of the figures below to be given as a value. Such a misfit comes from couplings of more than two spins, from orbitals that are filled differently in different orders, or from longer couplings than could be fitted.", "They are fitted to E = −Σ J e·e over pairs of unit vectors, so a positive J favours parallel spins. There are 2 couplings, out to 8.6 Å, which take in those of longer bonds. Of the couplings, 1 is too small to tell from none, and taken as none. The fit misses the energies by 15 meV per spin, where those energies span 34 meV per spin. The spins are Ti 1.0 μB, by the orders' net moments.", "The chief couplings in meV, each with the first atom's number of such neighbours: Ti–Ti −1.04 (12 at 6.05 Å).", "All of one atom's couplings add up to: Ti −12.5 meV.", "Cooled in UppASD, the model ends in a spiral or canted state, 8.3 meV per spin below this order. In that state the Ti–Ti pairs at 6.05 Å that are parallel in this order have a mean cosine of −0.33. The gain is under twice what the fit misses its own energies by, so it doesn't show which state is really lower.", "In a classical Monte Carlo (UppASD) the cooled state orders at 5.5 K, against 16 K in mean field. That state isn't the collinear order that was calculated. In one direction its order has next to no stiffness, since its layers or chains are hardly coupled or since couplings cancel, and a lone layer or chain of such spins never quite orders. So the Monte Carlo's figure is only an estimate: the temperature at which the order spreads across the finite sample that was simulated, or across one of its layers. Whether and where the real crystal orders would depend on its anisotropy and on quantum fluctuations, which are left out. The Curie–Weiss temperature is −48 K for these classical spins.", "The remaining notes are on the crystal's structure and ground state.", "The magnetic order is undecided, since the lowest states are too close to rank with confidence.", "The gap depends on the order: in r²SCAN and on the same k-points, another state, with opposed spins and no net moment, has a gap that is 0.06 eV wider.", "A distortion to a lower symmetry strains the crystal by up to 1.1% and shifts atoms by up to 0.06 Å, which is averaged out in the structure that is given.", "Without a U, the gap in r²SCAN of a compound with moments on an open d shell can be several times too narrow."]}, "run_times": {"this_property": ["r²SCAN single point, 4 runs (20 atoms, 64 k-points, spin-polarised): 50 to 98 s each on 4 vCPUs (Intel Xeon), summing to 4.5 min.", "r²SCAN single point, 6 runs (40 atoms, spin-polarised): from 44 s (32 k-points) to 3.0 min (36 k-points) on 16 vCPUs (Intel Xeon), summing to 8.7 min.", "UppASD, classical Heisenberg Monte Carlo temperature scan with the model's ground state (2 spins and 12 couplings per cell, supercells of some thousands of spins): 34 s on 16 vCPUs (AMD EPYC).", "Together these used 2.8 vCPU-hours."]}}